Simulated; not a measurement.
{"formula": "Ba2BN2F", "space_group": "Pnma", "property": "Bader charges", "method": {"name": "r²SCAN, with Bader's analysis of the density", "program": "our DFT code", "known_error": "In our tests on over 100 crystals, our DFT code's and VASP's mean charges of an element differed by 0.01 e in the median, and by about 0.3 e at most, in perchlorates, where our DFT code's match a calculation with all the electrons."}, "notes": ["A Bader charge is not an oxidation state: in a salt it's usually smaller, and in an alloy it also counts how the atoms share the space.", "Our own script averages the atoms' charges, and gives any maximum of the density on a bond between two like atoms of a non-metal or metalloid to those atoms.", "The remaining notes are on the crystal's structure and ground state.", "The gap in r²SCAN is typically 20 to 30% too narrow, by our tests."], "structure": {"cell": {"a": 10.607, "b": 4.192, "c": 10.536}, "sites": [["Ba", "4c", 0.0287, 0.25, 0.1654], ["Ba", "4c", 0.1777, 0.25, 0.5144], ["B", "4c", 0.2226, 0.25, 0.8299], ["N", "4c", 0.1422, 0.25, 0.9293], ["N", "4c", 0.3111, 0.25, 0.7397], ["F", "4c", 0.4495, 0.25, 0.0949]], "relaxed_in": "r²SCAN", "starting_structure": "a guess, made by putting other elements into another crystal's structure, and relaxing or resizing it with learned potentials"}, "values": {"mean_charges_e": {"Ba": 1.56, "B": 2.06, "N": -2.16, "F": -0.86}, "mean_basin_volumes_Å3": {"Ba": 25.7, "B": 3.9, "N": 22.8, "F": 16.3}}, "ground_state": {"method": "r²SCAN", "program": "our DFT code", "energy_above_hull_meV_per_atom": 0, "magnetic_order": "none"}, "run_times": {"this_property": ["Our DFT code, r²SCAN single point with Bader charges (24 atoms, 84 k-points): 12 s on 16 vCPUs (AMD EPYC)."]}}